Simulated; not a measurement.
{"formula": "CmI3", "space_group": "R-3", "property": "Bader charges", "method": {"name": "r²SCAN+rVV10, with Bader's analysis of the density", "program": "our DFT code", "known_error": "In our tests on over 100 crystals, our DFT code's and VASP's mean charges of an element differed by 0.01 e in the median, and by about 0.3 e at most, in perchlorates, where our DFT code's match a calculation with all the electrons."}, "notes": ["A Bader charge is not an oxidation state: in a salt it's usually smaller, and in an alloy it also counts how the atoms share the space.", "Our own script averages the atoms' charges, and gives any maximum of the density on a bond between two like atoms of a non-metal or metalloid to those atoms.", "The values leave out spin–orbit coupling.", "The remaining notes are on the crystal's structure and ground state.", "Nearly all the compounds of Cm from which the hull is built are copies of like elements' compounds, so a missing competing phase is likelier than usual.", "The gap of a halide in r²SCAN+rVV10 is typically 25 to 35% too narrow, by our tests.", "With spin–orbit coupling a gap in r²SCAN+rVV10 is usually too narrow, so it needn't be nearer the real one than the gap without.", "r²SCAN+rVV10 can choose the wrong magnetic order, or give one to a crystal that really has none."], "structure": {"cell": {"a": 7.626, "c": 20.905}, "sites": [["Cm", "6c", 0, 0, 0.1663], ["I", "18f", 0.001, 0.3415, 0.4148]], "relaxed_in": "r²SCAN+rVV10", "starting_structure": "a guess, made by putting other elements into another crystal's structure, with its cell estimated from like compounds, by learned potentials and a fit to DFT's volumes"}, "values": {"mean_charges_e": {"Cm": 1.79, "I": -0.6}, "mean_basin_volumes_Å3": {"Cm": 21.3, "I": 50.8}}, "ground_state": {"method": "r²SCAN+rVV10", "program": "our DFT code", "energy_above_hull_meV_per_atom": 11, "magnetic_order": "antiferromagnetic"}, "notes_on_the_results": {"notes": ["The remaining notes are on the crystal's structure and ground state.", "The crystal lies 11 meV per atom above another structure of this formula, one built by analogy with a form of CeI₃, in space group Cmcm."]}, "run_times": {"this_property": ["Our DFT code, r²SCAN+rVV10 single point with Bader charges (8 atoms, 5×5×5 k-mesh, spin-polarised): 39 s on 16 vCPUs (AMD EPYC)."]}}